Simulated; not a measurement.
{"formula": "MnZr4Se8", "space_group": "C2/m", "property": "orbital make-up of the electronic states", "method": {"name": "r²SCAN, with Löwdin's projections of the states", "program": "our DFT code", "known_error": "In our tests on 61 crystals, our DFT code and VASP agreed within 0.05 eV on a centre and 1 point on a share nine times in ten, but another choice of orbitals often changes a share by 10 to 60% of itself, and typically moves a centre by 0.1 eV, or by 0.3 for an early metal's d and 0.7 for a metal's p."}, "notes": ["Our DFT code projects the states on free atoms' orbitals, made orthogonal by Löwdin's method, and our own script averages over energy, so counts and shares are approximate.", "A shell's centre is the mean energy of the middle 80% of its filled states, over all its element's atoms, and its marks are the means around their 10% and 90% points. Its count includes its share of the bonds, so a formally empty shell has one too.", "Energies are from the Fermi level, and states are counted down to −12 eV, or −17 for Zr 4d and Se 4p. A shell may have gaps between its marks, so its centre is a mean and needn't be a level. Weight in a distant band can pull a mark far out, and the centre too.", "Densities of states are of both spins, and are converged to about 5%, except beside narrow peaks and in dips. Those at the Fermi level are averaged over about 0.1 eV, so beside a steep edge they take in its tail.", "The rest of the states lies in shells that aren't named, such as most elements' outer s, or in no orbital, as between the atoms. Most metals' empty p shells aren't projected on, so their neighbours' counts and shares take in part of that weight.", "These states are calculated without spin–orbit coupling, which would split Se 4p.", "The remaining notes are on the crystal's structure and ground state.", "Without a U, r²SCAN can turn an insulating sulfide or selenide with moments into a metal, as r²SCAN did GaV₄S₈ in our tests, though most such metals had no gap in HSE06 either.", "r²SCAN can give a metal moments that are too large, or that the real one lacks, and can choose the wrong order."], "caution": "The crystal's structure or ground state is in some doubt; see the notes after the results.", "structure": {"cell": {"a": 12.674, "b": 7.558, "c": 9.076, "beta": 133.99}, "sites": [["Mn", "2a", 0, 0, 0], ["Zr", "4h", 0, 0.2581, 0.5], ["Zr", "4i", 0.255, 0, 0.005], ["Se", "4i", 0.0402, 0, 0.3323], ["Se", "4i", 0.4549, 0, 0.6661], ["Se", "8j", 0.2057, 0.2494, 0.1685]], "relaxed_in": "r²SCAN", "starting_structure": "a guess, made by putting other elements into another crystal's structure, and relaxing or resizing it with learned potentials"}, "values": {"filled_shells": {"Mn 3d": {"electrons_per_atom": 5.4, "centre_eV": -3.6, "lower_mark_eV": -5.1, "upper_mark_eV": -1.6}, "Zr 4d": {"electrons_per_atom": 2.8, "centre_eV": null, "lower_mark_eV": null, "upper_mark_eV": -0.8}, "Se 4p": {"electrons_per_atom": 4.6, "centre_eV": -3.67, "lower_mark_eV": -5.3, "upper_mark_eV": -2.0}}, "states_at_the_fermi_level_per_eV_per_atom": 0.33, "mean_states_per_eV_per_atom_in_ranges_from_the_fermi_level": {"−1.5 to 0 eV": 0.17, "−0.3 to 0 eV": 0.33, "0 to 0.3 eV": 0.37, "0 to 1.5 eV": 0.58}, "shares_at_the_fermi_level_percent": {"Zr 4d": 73, "Se 4p": 17, "Mn 3d": 5, "the rest": 5}, "states_at_the_fermi_level_per_eV_per_atom_of_its_element": {"Mn 3d": 0.2, "Zr 4d": 0.78, "Se 4p": 0.091}}, "ground_state": {"method": "r²SCAN", "program": "our DFT code", "energy_above_hull_meV_per_atom": 0, "magnetic_order": "antiferromagnetic", "kind_of_order_is_decided_in_this_method": false}, "notes_on_the_results": {"notes": ["Part of Zr 4d lies far down, among the s bands, which pull its lower mark down to −9.5 eV, and can pull its centre too, which comes out at −3.67 eV, so neither is given as a value.", "Within 1.5 eV of the Fermi level the density of states, per eV and atom and averaged over about 0.1 eV, is highest (0.87) at the upper end of that range. Unaveraged, it is under 0.002, as in a gap or a very light band, from about −1.08 to −0.63 eV.", "The remaining notes are on the crystal's structure and ground state.", "The magnetic order is undecided, since the orders that were compared may have ended in different structures or states."]}, "run_times": {"this_property": ["Our DFT code, r²SCAN single point with density of states (26 atoms, 108 k-points, 500-point k-mesh for the density of states, spin-polarised): 3.3 min on 16 vCPUs (AMD EPYC)."]}}